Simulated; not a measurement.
{"material": "P6₃/mmc Pm(0001) on R-3m MgCN₂(01-12)", "family": "metals on semiconductors and insulators", "design": {"substrate": "MgCN2", "film": "Pm", "fit": 1}, "method": "One abrupt interface between two stoichiometric slabs in vacuum, at 0 K, with the film strained to the substrate. Indices are on the axes of each space group's standard setting. Each crystal was relaxed beforehand in r²SCAN+rVV10 in VASP. The learned potential PET-MAD ranked its faces and endings, and with D3 chose the arrangement, and but for magnetic metals and some other magnets set the film's thinning and inner displacements and each slab's far face, which DFT holds as they are. r²SCAN+rVV10 in our DFT code (PAW, 480 eV, dipole correction) relaxed up to 6 Å on each side of the interface, and the same atoms of each slab alone, for up to three pairs of endings. The values are those of the pair with the highest work of separation less the cost of its two cuts, which is the potential's less what the bare slabs gain in DFT. Band edges are those of the unstrained bulk crystals in HSE06, plus any spin–orbit shift from r²SCAN in VASP, lined up by the atoms' potentials in each slab's middle, and followed to the interface along any field there.", "check_against_measurements": {"summary": "The barriers were compared with published measurements on 249 pairs, whatever face was measured and with a pair's two barriers related by its measured gap, and were 0.45 eV off for electrons and 0.53 for holes (root mean square), with the largest misses on wide gaps. Their differences between two substrates under one metal beat predicting none, though for electrons only narrowly without the gaps of over 5 eV, but those between two metals on one substrate didn't: they were 0.44 eV off against 0.38, though 70% of those measured at 0.2 eV or more had the right sign. The works were compared with those of 62 pairs, mostly from liquid drops on ceramics or glass and then raised by 28% (the median by which the solid metals' calculated surface energies exceed their liquids' measured surface tensions), and were 0.76 J/m² too high on average, most of all on nitrides, SiC and diamond, and their differences were worse than predicting none (1.04 against 0.54 J/m²). The dipole is unchecked. Where two metals' barriers were calculated to differ by 0.65 eV or more, the measured difference was typically a third of that, so a ranking of metals is the calculation's, and may not hold in real contacts. The 25 electron barriers that were calculated at 0.6 eV or less, with 1.5 eV or more for holes, were 0.5 eV too low on average. About a fifth of the library was added after this comparison: most of its magnets, ordered alloys and semimetals, every crystal of over 24 atoms, and those with Pr, Nd or a noble gas. Eleven electron barriers with those metals, seven of them Cr's, were then 0.77 eV off, or 0.43 without Cr on BN, which was 2.2 eV too low. Three more were stopped unfinished.", "properties": {"electron barrier": {"bar": "missed, with an error in a change of substrate of 0.63 eV, against a bar of 0.40 and 1.31 for predicting no change", "least_change_taken_as_resolved": "0.65 eV"}, "hole barrier": {"bar": "missed, with an error in a change of substrate of 0.80 eV, against a bar of 0.40 and 1.71 for predicting no change", "least_change_taken_as_resolved": "0.8 eV"}}, "failed": {"a barrier's change between two metals on one substrate": "an error of 0.44 eV, against a bar of 0.40 and 0.38 for predicting no change", "work of separation": "an error in a change of 1.04 J/m², against a bar of 0.45 and 0.54 for predicting no change"}}, "known_limit": "Against measurements of liquid metals on crystals with a gap, this method's works of separation did worse than predicting no change. They are those of ideal, clean faces, and can be many times the measured ones, above all on diamond, SiC and nitrides. Our DFT code often warns that a k-mesh, which is shifted off Γ, lacks the crystal's symmetry. For 107 bulk crystals with that warning, the HSE06 gaps were within 0.1 eV of VASP's. Its effect on the slabs is untested.", "warnings": ["The 4f electrons of Pm are held in the core, as for a trivalent atom, by pslibrary's PAW files with an added f projector that was set by agreement with VASP.", "Nothing tests how far the two crystals would react in time, or whether this interface could be grown. Other faces, endings or oxygen contents can give very different values."], "caution": "Some of these results are doubtful; see the notes after them.", "substrate": {"formula": "MgCN2", "space_group": "R-3m", "lattice_lengths_A": [3.243, 3.243, 14.116], "face": "(01-12)", "cells_in_the_ending": 1, "outer_planes_before_relaxing": "N, MgC at 0.5 Å, N at 0.9 Å, N at 2.6 Å", "on_the_relaxed_bare_face": "each element's outermost atom lies at a depth of 0.0 Å for N, 0.3 Å for C and 0.5 Å for Mg", "hse06_gap_eV": 5.03, "r2scan_rvv10_gap_without_spin_orbit_coupling_eV": 4.21, "spin_orbit_coupling_included": false, "bare_ionisation_energy_eV": 6.16, "bare_electron_affinity_eV": 1.13}, "film": {"formula": "Pm", "space_group": "P6_3/mmc", "lattice_lengths_A": [3.66, 3.66, 11.747], "face": "(0001)", "cells_in_the_ending": 1, "outer_planes_before_relaxing": "Pm, Pm at 2.9 Å", "note": "The lattice lengths are the unstrained crystal's, and the bare levels the strained film's.", "bare_work_function_eV": 3.3}, "fit": "8 cells of Pm(0001) on 6 of MgCN₂(01-12), with [1-100] along [2-1-10], in 98.5 Å² and 200 atoms; the film is strained by +3.8% and +2.3% in the plane and −3.1% along its normal", "values": {"electron_barrier_eV": 1.38, "hole_barrier_eV": 3.65, "work_of_separation_J_per_m2": 0.93, "shortest_distance_across_A": 2.51, "interface_dipole_eV": 0.79}, "standard_errors": {}, "definitions": {"electron_barrier_eV": "The substrate's conduction edge less the Fermi level.", "hole_barrier_eV": "The Fermi level less the substrate's valence edge.", "work_of_separation_J_per_m2": "The energy to part the interface into two relaxed slabs, with the film still strained.", "shortest_distance_across_A": "The shortest distance between an atom of the substrate and one of the film.", "interface_dipole_eV": "How far joining raises the film's levels against the substrate's, from where a common vacuum level puts them."}, "search": ["the learned potential PET-MAD, with D3's dispersion, relaxed 32 placings, and has a work of separation of 0.92 J/m² for this one", "MgCN₂ ends, before relaxing and in one cell of its face, in N, MgC at 0.5 Å, N at 0.9 Å, N at 2.6 Å", "Pm ends, before relaxing and in one cell of its face, in Pm, Pm at 2.9 Å", "the potential has no spin, and was given La in place of Pm"], "other_endings": [], "bonding": "shortest distance across 2.51 Å (Pm–N, the film's atom first); contacts within 1.17 times their covalent radii and 0.7 Å of both atoms' shortest: Pm–N 7.1 per nm² at 2.51–2.96 Å, Pm–C 4.1 per nm² at 2.85–3.16 Å, Pm–Mg 4.1 per nm² at 3.35–3.70 Å", "structure": {"cell_A": [[6.486, 0.0, 0.0], [0.0, 15.193, 0.0], [0.0, 0.0, 40.96]], "symbols": "N Mg C N N Mg C N N Mg C N N Mg C N N Mg C N N Mg C N N Mg C N N Mg C N N Mg C N N Mg C N N Mg C N N Mg C N N Mg C N N Mg C N N Mg C N N Mg C N N Mg C N N Mg C N N Mg C N N Mg C N N Mg C N N Mg C N N Mg C N N Mg C N N Mg C N N Mg C N N Mg C N N Mg C N N Mg C N N Mg C N N Mg C N N Mg C N N Mg C N N Mg C N N Mg C N N Mg C N N Mg C N N Mg C N N Mg C N N Mg C N N Mg C N N Mg C N Pm Pm Pm Pm Pm Pm Pm Pm Pm Pm Pm Pm Pm Pm Pm Pm Pm Pm Pm Pm Pm Pm Pm Pm Pm Pm Pm Pm Pm Pm Pm Pm", "substrate_atoms": 168, "positions_from_the_learned_potential_A": [[1.62, 2.48, 6.73], [3.24, 3.78, 7.17], [1.62, 1.31, 7.06], [1.62, 0.13, 7.42], [3.24, 3.56, 9.3], [1.62, 4.95, 9.66], [6.48, 2.41, 9.71], [6.49, 1.26, 10.13], [1.62, 4.58, 11.85], [0.0, 0.91, 12.3], [1.62, 3.44, 12.3], [1.62, 2.3, 12.75], [3.24, 0.56, 14.46], [1.62, 1.95, 14.91], [3.24, 4.48, 14.91], [0.0, 3.34, 15.36], [1.62, 1.59, 17.07], [0.0, 2.99, 17.52], [1.62, 0.46, 17.52], [1.62, 4.38, 17.97], [3.27, 2.67, 19.8], [1.63, 4.07, 20.09], [6.48, 1.51, 20.2], [0.01, 0.36, 20.61], [1.64, 3.78, 22.35], [0.02, 0.06, 22.71], [1.63, 2.62, 22.75], [1.62, 1.47, 23.14], [1.62, 7.54, 6.73], [3.24, 8.85, 7.17], [1.62, 6.38, 7.06], [1.62, 5.2, 7.42], [3.24, 8.62, 9.3], [1.62, 10.01, 9.66], [6.48, 7.47, 9.71], [6.49, 6.33, 10.13], [1.62, 9.65, 11.85], [0.0, 5.98, 12.3], [1.62, 8.51, 12.3], [1.62, 7.37, 12.75], [3.24, 5.62, 14.46], [1.62, 7.01, 14.91], [3.24, 9.55, 14.91], [0.0, 8.41, 15.36], [1.62, 6.66, 17.07], [0.0, 8.05, 17.52], [1.62, 5.52, 17.52], [1.62, 9.45, 17.97], [3.22, 7.73, 19.8], [1.62, 9.15, 20.02], [6.47, 6.59, 20.2], [6.45, 5.42, 20.6], [1.6, 8.82, 22.89], [0.01, 5.16, 22.68], [1.61, 7.61, 23.13], [1.63, 6.41, 23.31], [1.62, 12.61, 6.73], [3.24, 13.91, 7.17], [1.62, 11.44, 7.06], [1.62, 10.26, 7.42], [3.24, 13.68, 9.3], [1.62, 15.07, 9.66], [6.48, 12.54, 9.71], [6.49, 11.39, 10.13], [1.62, 14.71, 11.85], [0.0, 11.04, 12.3], [1.62, 13.57, 12.3], [1.62, 12.43, 12.75], [3.24, 10.68, 14.46], [1.62, 12.08, 14.91], [3.24, 14.61, 14.91], [0.0, 13.47, 15.36], [1.62, 11.72, 17.07], [0.0, 13.12, 17.52], [1.62, 10.58, 17.52], [1.62, 14.51, 17.97], [3.23, 12.78, 19.78], [1.62, 14.21, 20.06], [0.02, 11.64, 20.2], [0.03, 10.49, 20.63], [1.63, 13.85, 22.6], [6.45, 10.21, 22.71], [1.62, 12.67, 22.95], [1.61, 11.51, 23.34], [4.86, 2.48, 6.73], [6.48, 3.78, 7.17], [4.86, 1.31, 7.06], [4.86, 0.13, 7.42], [6.48, 3.56, 9.3], [4.86, 4.95, 9.66], [3.24, 2.41, 9.71], [3.24, 1.26, 10.13], [4.86, 4.58, 11.85], [3.24, 0.91, 12.3], [4.86, 3.44, 12.3], [4.86, 2.3, 12.75], [6.49, 0.56, 14.46], [4.86, 1.95, 14.91], [6.49, 4.48, 14.91], [3.24, 3.34, 15.36], [4.86, 1.59, 17.07], [3.24, 2.99, 17.52], [4.86, 0.46, 17.52], [4.86, 4.38, 17.97], [6.47, 2.66, 19.8], [4.87, 4.08, 20.0], [3.25, 1.52, 20.2], [3.23, 0.37, 20.61], [4.9, 3.76, 23.01], [3.22, 0.07, 22.71], [4.89, 2.54, 23.16], [4.86, 1.33, 23.3], [4.86, 7.54, 6.73], [6.48, 8.85, 7.17], [4.86, 6.38, 7.06], [4.86, 5.2, 7.42], [6.48, 8.62, 9.3], [4.86, 10.01, 9.66], [3.24, 7.47, 9.71], [3.24, 6.33, 10.13], [4.86, 9.65, 11.85], [3.24, 5.98, 12.3], [4.86, 8.51, 12.3], [4.86, 7.37, 12.75], [6.49, 5.62, 14.46], [4.86, 7.01, 14.91], [6.49, 9.55, 14.91], [3.24, 8.41, 15.36], [4.86, 6.66, 17.07], [3.24, 8.05, 17.52], [4.86, 5.52, 17.52], [4.86, 9.45, 17.97], [0.01, 7.73, 19.8], [4.86, 9.15, 20.09], [3.27, 6.58, 20.21], [3.3, 5.43, 20.62], [4.85, 8.82, 22.41], [3.27, 5.15, 22.72], [4.88, 7.66, 22.79], [4.9, 6.5, 23.2], [4.86, 12.61, 6.73], [6.48, 13.91, 7.17], [4.86, 11.44, 7.06], [4.86, 10.26, 7.42], [6.48, 13.68, 9.3], [4.86, 15.07, 9.66], [3.24, 12.54, 9.71], [3.24, 11.39, 10.13], [4.86, 14.71, 11.85], [3.24, 11.04, 12.3], [4.86, 13.57, 12.3], [4.86, 12.43, 12.75], [6.49, 10.68, 14.46], [4.86, 12.08, 14.91], [6.49, 14.61, 14.91], [3.24, 13.47, 15.36], [4.86, 11.72, 17.07], [3.24, 13.12, 17.52], [4.86, 10.58, 17.52], [4.86, 14.51, 17.97], [0.01, 12.78, 19.78], [4.86, 14.19, 20.09], [3.21, 11.64, 20.21], [3.19, 10.49, 20.63], [4.86, 13.87, 22.45], [3.25, 10.2, 22.72], [4.85, 12.71, 22.83], [4.85, 11.55, 23.21], [2.95, 1.02, 34.23], [0.82, 1.02, 31.46], [0.07, 2.95, 28.43], [4.91, 0.2, 25.92], [2.95, 4.82, 34.23], [0.82, 4.82, 31.46], [0.1, 6.79, 28.49], [4.77, 4.04, 25.88], [6.19, 2.92, 34.23], [4.06, 2.92, 31.46], [3.37, 4.88, 28.5], [1.63, 1.8, 25.78], [2.95, 8.62, 34.23], [0.82, 8.62, 31.46], [0.14, 10.56, 28.43], [4.77, 7.69, 25.77], [6.19, 6.72, 34.23], [4.06, 6.72, 31.46], [3.37, 8.63, 28.4], [1.72, 5.78, 25.96], [2.95, 12.42, 34.23], [0.82, 12.42, 31.46], [0.09, 14.35, 28.41], [4.91, 11.45, 25.87], [6.19, 10.52, 34.23], [4.06, 10.52, 31.46], [3.32, 12.46, 28.48], [1.55, 9.65, 25.79], [6.19, 14.32, 34.23], [4.06, 14.31, 31.46], [3.35, 1.07, 28.49], [1.57, 13.36, 25.71]], "relaxed_positions_A": [[1.62, 2.48, 6.73], [3.24, 3.78, 7.17], [1.62, 1.31, 7.06], [1.62, 0.13, 7.42], [3.24, 3.56, 9.3], [1.62, 4.95, 9.66], [6.48, 2.41, 9.71], [6.49, 1.26, 10.13], [1.62, 4.58, 11.85], [0.0, 0.91, 12.3], [1.62, 3.44, 12.3], [1.62, 2.3, 12.75], [3.24, 0.56, 14.46], [1.62, 1.95, 14.91], [3.24, 4.48, 14.91], [0.0, 3.34, 15.36], [1.62, 1.59, 17.07], [0.0, 2.99, 17.52], [1.62, 0.46, 17.52], [1.62, 4.38, 17.97], [3.24, 2.62, 19.67], [1.61, 4.05, 20.1], [6.49, 1.49, 20.13], [0.01, 0.35, 20.58], [1.63, 3.73, 22.2], [0.02, 0.01, 22.74], [1.63, 2.57, 22.6], [1.62, 1.42, 23.03], [1.62, 7.54, 6.73], [3.24, 8.85, 7.17], [1.62, 6.38, 7.06], [1.62, 5.2, 7.42], [3.24, 8.62, 9.3], [1.62, 10.01, 9.66], [6.48, 7.47, 9.71], [6.49, 6.33, 10.13], [1.62, 9.65, 11.85], [0.0, 5.98, 12.3], [1.62, 8.51, 12.3], [1.62, 7.37, 12.75], [3.24, 5.62, 14.46], [1.62, 7.01, 14.91], [3.24, 9.55, 14.91], [0.0, 8.41, 15.36], [1.62, 6.66, 17.07], [0.0, 8.05, 17.52], [1.62, 5.52, 17.52], [1.62, 9.45, 17.97], [3.24, 7.71, 19.69], [1.63, 9.09, 20.16], [6.48, 6.56, 20.13], [6.46, 5.42, 20.58], [1.62, 8.75, 22.4], [-0.01, 5.04, 22.76], [1.62, 7.58, 22.8], [1.62, 6.43, 23.22], [1.62, 12.61, 6.73], [3.24, 13.91, 7.17], [1.62, 11.44, 7.06], [1.62, 10.26, 7.42], [3.24, 13.68, 9.3], [1.62, 15.07, 9.66], [6.48, 12.54, 9.71], [6.49, 11.39, 10.13], [1.62, 14.71, 11.85], [0.0, 11.04, 12.3], [1.62, 13.57, 12.3], [1.62, 12.43, 12.75], [3.24, 10.68, 14.46], [1.62, 12.08, 14.91], [3.24, 14.61, 14.91], [0.0, 13.47, 15.36], [1.62, 11.72, 17.07], [0.0, 13.12, 17.52], [1.62, 10.58, 17.52], [1.62, 14.51, 17.97], [3.24, 12.75, 19.68], [1.62, 14.14, 20.15], [0.01, 11.63, 20.14], [0.03, 10.49, 20.6], [1.62, 13.74, 22.37], [6.47, 10.15, 22.75], [1.62, 12.6, 22.85], [1.62, 11.5, 23.42], [4.86, 2.48, 6.73], [6.48, 3.78, 7.17], [4.86, 1.31, 7.06], [4.86, 0.13, 7.42], [6.48, 3.56, 9.3], [4.86, 4.95, 9.66], [3.24, 2.41, 9.71], [3.24, 1.26, 10.13], [4.86, 4.58, 11.85], [3.24, 0.91, 12.3], [4.86, 3.44, 12.3], [4.86, 2.3, 12.75], [6.49, 0.56, 14.46], [4.86, 1.95, 14.91], [6.49, 4.48, 14.91], [3.24, 3.34, 15.36], [4.86, 1.59, 17.07], [3.24, 2.99, 17.52], [4.86, 0.46, 17.52], [4.86, 4.38, 17.97], [6.48, 2.62, 19.68], [4.86, 4.01, 20.15], [3.24, 1.49, 20.12], [3.23, 0.35, 20.57], [4.84, 3.62, 22.35], [3.22, 0.01, 22.73], [4.84, 2.47, 22.81], [4.85, 1.35, 23.31], [4.86, 7.54, 6.73], [6.48, 8.85, 7.17], [4.86, 6.38, 7.06], [4.86, 5.2, 7.42], [6.48, 8.62, 9.3], [4.86, 10.01, 9.66], [3.24, 7.47, 9.71], [3.24, 6.33, 10.13], [4.86, 9.65, 11.85], [3.24, 5.98, 12.3], [4.86, 8.51, 12.3], [4.86, 7.37, 12.75], [6.49, 5.62, 14.46], [4.86, 7.01, 14.91], [6.49, 9.55, 14.91], [3.24, 8.41, 15.36], [4.86, 6.66, 17.07], [3.24, 8.05, 17.52], [4.86, 5.52, 17.52], [4.86, 9.45, 17.97], [0.01, 7.7, 19.69], [4.87, 9.1, 20.13], [3.25, 6.57, 20.12], [3.26, 5.42, 20.55], [4.9, 8.74, 22.29], [3.23, 5.06, 22.7], [4.87, 7.56, 22.66], [4.84, 6.43, 23.12], [4.86, 12.61, 6.73], [6.48, 13.91, 7.17], [4.86, 11.44, 7.06], [4.86, 10.26, 7.42], [6.48, 13.68, 9.3], [4.86, 15.07, 9.66], [3.24, 12.54, 9.71], [3.24, 11.39, 10.13], [4.86, 14.71, 11.85], [3.24, 11.04, 12.3], [4.86, 13.57, 12.3], [4.86, 12.43, 12.75], [6.49, 10.68, 14.46], [4.86, 12.08, 14.91], [6.49, 14.61, 14.91], [3.24, 13.47, 15.36], [4.86, 11.72, 17.07], [3.24, 13.12, 17.52], [4.86, 10.58, 17.52], [4.86, 14.51, 17.97], [-0.0, 12.76, 19.68], [4.86, 14.17, 20.12], [3.24, 11.62, 20.15], [3.23, 10.49, 20.62], [4.86, 13.85, 22.27], [3.29, 10.12, 22.78], [4.87, 12.7, 22.7], [4.89, 11.56, 23.12], [2.65, 0.2, 34.25], [0.52, 0.2, 31.48], [-0.57, 2.17, 28.55], [4.88, 0.3, 25.73], [2.65, 4.0, 34.25], [0.52, 4.0, 31.48], [-0.64, 5.91, 28.58], [4.93, 4.08, 25.84], [5.89, 2.1, 34.25], [3.76, 2.1, 31.48], [2.73, 3.95, 28.58], [1.53, 1.99, 25.53], [2.65, 7.8, 34.25], [0.52, 7.8, 31.48], [-0.52, 9.61, 28.52], [4.84, 7.77, 25.5], [5.89, 5.9, 34.25], [3.76, 5.9, 31.48], [2.72, 7.89, 28.5], [1.56, 5.91, 25.71], [2.65, 11.6, 34.25], [0.52, 11.6, 31.48], [-0.51, 13.56, 28.55], [4.77, 11.52, 25.62], [5.89, 9.7, 34.25], [3.76, 9.7, 31.48], [2.61, 11.62, 28.55], [1.69, 9.81, 25.71], [5.89, 13.5, 34.25], [3.76, 13.5, 31.48], [2.68, 0.12, 28.55], [1.63, 13.47, 25.63]], "largest_force_eV_per_A": 0.073}, "notes_on_the_results": {"warnings": ["The joined cell has rearranged, moving an atom of Pm in Pm by 2.2 Å, and another search could end elsewhere.", "Alone, the slab of Pm has rearranged, moving an atom of Pm by 2.1 Å, much as in the joined cell. Its bare levels are that slab's, and the work is measured against it."]}, "run_times": ["structure search with the learned potential PET-MAD and D3 (200 atoms): 670 s on 16 vCPUs (Intel Xeon).", "r²SCAN+rVV10 potentials and edges of a bulk crystal in our DFT code (4 atoms): 4 s on 16 vCPUs (AMD EPYC).", "HSE06 band edges of a bulk crystal in our DFT code (4 atoms): 6 s on 16 vCPUs (AMD EPYC).", "r²SCAN+rVV10 relaxation of a slab in our DFT code, 4 runs (168 to 200 atoms): 139 to 2,760 s each on 16 vCPUs (Intel Xeon).", "r²SCAN+rVV10 single point of a slab in our DFT code, 2 runs (168 to 200 atoms): 114 to 473 s each on 16 vCPUs (Intel Xeon).", "r²SCAN+rVV10 relaxation of a slab in our DFT code (32 atoms): 298 s on 16 vCPUs (Intel Xeon).", "r²SCAN+rVV10 single point of a slab in our DFT code (32 atoms): 114 s on 16 vCPUs (Intel Xeon)."]}